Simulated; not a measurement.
{"title": "Diffusion of Ge through Ti₂AlC, as an interstitial", "series": ["Ge in conducting carbides, between the sites", "Guests in Ti₂AlC, between the sites"], "method": "Plane-wave PAW DFT in our DFT code, in a neutral periodic cell of the ideal crystal, of fixed size, at 0 K, with no zero-point energy or spin–orbit coupling. The learned potential PET-OMat-S 1.0 proposed starting structures, and gives none of the values. r²SCAN relaxed them with quicker settings: a 2×2×2 k-mesh, a smearing of 0.2 eV, coarser grids, larger cores for a host's late metals, and plane waves that fade out around 390 eV. r²SCAN's energies are single points at those structures, on a 6×6×5 mesh (interpolated from a coarser one) with that cutoff at 390 eV and a search for lower electronic and magnetic states, and are extrapolated from a smearing of 0.1 eV to none. PBEsol, RPBE and optB86b-vdW gave single points on the coarse mesh, with spin only where r²SCAN has moments and with those structures stretched to each one's own lattice, and take r²SCAN's correction for the mesh.", "search": "The potential found 20 forms and tried 81 paths between them. r²SCAN then made 25 relaxations, screened the saddles that could matter by single points, and made 23 climbing-image elastic bands, from bent starts. No saddle's vibrations were calculated. The search lets the guest push out a host atom that stays near, but adds no other defect to the ideal crystal. This is diffusion through the perfect lattice, while in a real film grain boundaries are often much faster.", "definitions": "The migration barrier is the highest saddle of the lowest path found on which the guest can travel without end, over the defect's lowest form. The highest saddle over the guest's own element is the solution energy plus the barrier. The guest comes from diamond-cubic Ge. The host's formation energy takes its carbon from diamond. A relaxation volume is by how much the defect would swell the crystal at a fixed shape (which the bulk modulus also assumes), and directions are on the conventional cell's three axes.", "known_errors": "Interstitials' barriers in compounds haven't been checked against measurements. In tests, a final mesh 1.6 times as dense moved 9 barriers by 0.01 eV on average (0.4% of their size, and 0.03 eV at most), and 21 vacancies' formation energies by 0.03 eV on average (1.4% of their size, and 0.13 eV at most). Cells of twice the size moved 14 barriers by 0.09 eV on average (3.0% of their size, and 0.39 eV at most), and 12 vacancies' formation energies by 0.07 eV on average (2.3% of their size, and 0.29 eV at most). VASP in our DFT code's place moved 7 barriers by 0.01 eV on average (0.3% of their size, and 0.02 eV at most), and 4 vacancies' formation energies by 0.01 eV on average (0.3% of their size, and 0.02 eV at most). The search can miss a lower path or form. Of 53 routes that a test searched again, twice as hard and with other potentials, 4 ended with a saddle or a resting form over 0.1 eV lower, and 2 with one that much higher, by up to 23% of the barrier. ", "host": {"name": "Ti₂AlC", "structure": "layered MAX phase", "space_group": "P6_3/mmc (194)", "r²SCAN lattice constants, Å": [3.055, 3.055, 13.717], "r²SCAN bulk modulus, GPa": 147, "supercell": "128 sites, at least 12.22 Å from their images", "formation energy, eV per atom": {"r²SCAN": -0.83, "PBEsol": -0.77, "RPBE": -0.74, "optB86b-vdW": -0.77}, "r²SCAN mean Bader charges, e": {"Ti": 1.45, "Al": -0.82, "C": -2.07}}, "values": {"migration barrier, eV": {"r²SCAN": 0.12, "PBEsol": 0.12, "RPBE": 0.16, "optB86b-vdW": 0.17}, "solution energy, eV": {"r²SCAN": 0.28, "PBEsol": 0.14, "RPBE": 0.36, "optB86b-vdW": 0.14}, "highest saddle over the guest's own element, eV": {"r²SCAN": 0.4, "PBEsol": 0.26, "RPBE": 0.52, "optB86b-vdW": 0.31}, "directions": "That barrier is for travel within the (0 0 1) plane or any equivalent.", "migration barrier in all three dimensions (an upper bound), eV": {"r²SCAN": 7.62, "PBEsol": 7.44, "RPBE": 7.12, "optB86b-vdW": 7.32}, "agreement": "r²SCAN, PBEsol, RPBE and optB86b-vdW put the migration barrier from 0.12 to 0.17 eV, a spread of 42% of r²SCAN's value."}, "rates": {"about": "Each is log₁₀ of a rate in s⁻¹, as ν exp(−E/kT) with that functional's energy. ν is 1.9 THz, the frequency in a sine-shaped well of the limiting hop's r²SCAN height, length and mass. That leaves out the entropy and the number of equivalent hops, which can add two or more decades, and an error of 0.1 eV is 0.75 decades at 400 °C. Where the barrier is under a few kT, this law doesn't hold.", "one interstitial's passages over the highest saddle": {"100 °C": {"r²SCAN": 10.6, "PBEsol": 10.7, "RPBE": 10.2, "optB86b-vdW": 10.0}, "400 °C": {"r²SCAN": 11.4, "PBEsol": 11.4, "RPBE": 11.1, "optB86b-vdW": 11.0}, "800 °C": {"r²SCAN": 11.7, "PBEsol": 11.7, "RPBE": 11.5, "optB86b-vdW": 11.5}}}, "the lowest form, in r²SCAN": {"form": "The guest lies off the sites, 1.76 Å from the nearest. Empty or shared sites: Al (1.8 Å from the guest), Al (1.8 Å from the guest), Al (1.8 Å from the guest). An atom of Al lies off the sites, 2.39 Å from the guest. An atom of Al lies off the sites, 2.4 Å from the guest. An atom of Al lies off the sites, 2.39 Å from the guest.", "guest's nearest atoms' distances, Å": {"Al": [2.39, 2.39, 2.4], "Ti": [2.83, 2.83, 2.84, 2.84, 2.84, 2.84]}, "guest's Bader charge, e": -2.36, "guest's Bader volume, Å³": 26.8, "guest's moment, μB": 0.0, "relaxation volume, Å³": 9.8, "atoms around the guest (x y z from it, Å)": "Al -2.26 0.78 0.00; Al 1.81 1.57 0.00; Al 0.49 -2.35 0.00; Ti -1.52 -0.89 -2.22; Ti -1.52 -0.89 2.22; Ti 1.54 -0.86 2.22; Ti 1.54 -0.87 -2.22; Ti -0.01 1.77 -2.22; Ti -0.01 1.77 2.22; C 0.00 0.01 3.40; C 0.00 0.01 -3.40"}, "the highest saddle, in r²SCAN": {"on a hop in which": "the guest moves 1.02 Å, an atom of Al moves 0.96 Å and an atom of Al moves 0.96 Å", "guest's nearest atoms' distances, Å": {"Al": [2.36, 2.71, 2.72], "Ti": [2.61, 2.61, 3.06, 3.06]}, "guest's moment, μB": 0.0, "relaxation volume, Å³": 9.8, "atoms around the guest (x y z from it, Å)": "Al 2.03 -1.19 0.00; Ti -1.07 0.60 -2.30; Ti -1.07 0.60 2.30; Al -1.07 2.49 0.00; Al -2.70 -0.34 0.00; Ti 2.03 0.58 -2.22; Ti 2.03 0.58 2.22; Ti 0.50 -2.08 -2.22; Ti 0.50 -2.08 2.22; Al 2.05 2.48 0.00; Al -1.14 -3.04 0.00"}, "path": {"about": "Energies here are r²SCAN's with the quicker settings, over form A, which is the lowest with the final ones. These hops can be repeated without end, and each round advances the guest by 2.65 Å along [2 1 0] on average.", "forms": {"A": {"energy, eV": 0.0, "form": "The guest lies off the sites, 1.76 Å from the nearest. Empty or shared sites: Al (1.8 Å from the guest), Al (1.8 Å from the guest), Al (1.8 Å from the guest). An atom of Al lies off the sites, 2.39 Å from the guest. An atom of Al lies off the sites, 2.4 Å from the guest. An atom of Al lies off the sites, 2.39 Å from the guest."}, "B": {"energy, eV": 0.04, "form": "The guest lies off the sites, 0.77 Å from the nearest. Empty or shared sites: Al (0.8 Å from the guest), Al (3.8 Å from the guest). An atom of Al (2.4 Å from the guest) lies off the sites, 2.4 Å from an atom of Al. An atom of Al (4.2 Å from the guest) lies off the sites, 2.4 Å from an atom of Al."}}, "hops": [{"from": "A", "to": "B", "in which": "an atom of Al moves 1.07 Å and the guest moves 1.06 Å", "top, eV": 0.1}, {"from": "B", "to": "B", "in which": "the guest moves 1.02 Å, an atom of Al moves 0.96 Å and an atom of Al moves 0.96 Å", "top, eV": 0.13}, {"from": "B", "to": "A", "in which": "an atom of Al moves 1.07 Å and the guest moves 1.06 Å", "top, eV": 0.1}]}, "run_times": ["r²SCAN relaxation of the perfect supercell, in our DFT code (128 atoms): 74 s on 16 vCPUs (AMD EPYC).", "r²SCAN single points at the full cutoff, on the fine mesh with a search for lower electronic states, and on the coarse mesh, in our DFT code (128 atoms): 352 s on 32 vCPUs (AMD EPYC).", "single points in PBEsol, RPBE, optB86b-vdW, in our DFT code (128 atoms): 175 s on 8 vCPUs (AMD EPYC).", "relaxations of a reference crystal or molecule in each functional, in our DFT code, 10 runs (1 to 8 atoms): 4 to 49 s each on 8 vCPUs (AMD EPYC, Intel Xeon).", "a search for forms and paths with the learned potential PET-OMat-S 1.0, which only proposes structures (129 atoms): 1,393 s on 8 vCPUs (AMD EPYC).", "a stretch of the search for the lowest path, which is many r²SCAN relaxations and elastic bands, in our DFT code (129 atoms): 621 s on one H100.", "r²SCAN single points at the full cutoff, on the fine mesh with a search for lower electronic states, and on the coarse mesh, in our DFT code, 5 runs (129 atoms): 32 to 45 s each on one H100.", "single points in PBEsol, RPBE, optB86b-vdW, in our DFT code (129 atoms): 32 s on one H100."]}